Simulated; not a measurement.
{"reaction": "Ta(CH3)3Cl2 + SiF2 → Ta(SiClF2)(CH3)3Cl", "what": "Insertion in the gas: SiF2 inserts into the Ta–Cl bond.", "about": "One reaction of two uncharged molecules in the gas. The first is a precursor for atomic layer or chemical vapour deposition, a fragment of one or the product of its earlier exchanges, and the other a co-reactant, etchant, by-product or radical that it may meet. Such reactions run where doses overlap, and are only analogues of those on a surface. The reaction was listed by rule, so the same pair may react faster in another way, and its molecules may never have been made. Each is taken as a monomer, though some, such as BH3 and many of Al's, dimerise. Formulas show which atoms are joined, and no multiple bonds.", "method": {"program": "PySCF 2.15.1, in Gaussian basis sets with density fitting. Elements beyond Kr have scalar-relativistic core potentials, and lighter ones no relativity.", "search": "The learned potential OrbMol-v2 searched each molecule's shapes, conformers and spins. It sought the path from random guesses with the bonds half made, and by drawing the free molecules together, and followed each saddle down on both sides. Isomers of one complex are taken to interconvert freely.", "structures": "The lowest few forms of each molecule and the lowest path's saddles were relaxed in ωB97X-D3(BJ), in def2-TZVP with def2-SVP on C and H. So were that path's intermediates, and the reactants' complex and the deepest one where the potential binds them by over 34 kJ/mol, in one whole spin. That functional also gave the harmonic vibrations (by finite differences), the dipoles, the Mayer bond orders and the Hirshfeld charges, whose free atoms are spherical, spin-restricted Hartree–Fock ones.", "energies": "Single points on those structures in def2-TZVPD, with no counterpoise correction. ωB97M-V is the main method, and each molecule has the spin that is lowest in it. Open shells are unrestricted, and so is a singlet saddle, pair's complex or molecule with a partly filled d shell, where ωB97X-D3(BJ) finds that lower. Those states were tested for stability only in that functional, from which the others start. The d⁰ molecules of Cr, Ru and Os were tested too, unless a doubt says otherwise, but are taken as open shells only where all four functionals prefer that by 8 kJ/mol or more, since exact exchange favours it. Other singlet molecules are restricted and untested. r²SCAN has no exact exchange, and usually puts barriers too low. Spin–orbit coupling is left out, but for the levels of free O, OH and halogen atoms, which are from separate first-order PBE0 runs in our DFT code.", "CCSD(T)": "On restricted Hartree–Fock orbitals with a frozen core, in def2-TZVPP, plus MP2's change on going to def2-QZVPP. It isn't extrapolated to a complete basis. Transition metals' outer s and p shells, and the d shells of Ga to Br and In to I, are correlated in these valence bases with no counterpoise correction, which overbinds their saddles and complexes (by up to 26 kJ/mol, or 39%, in a few tests in MP2).", "thermal_terms": "Ideal gases at 1 bar, of rigid rotors with unscaled harmonic vibrations, each in one conformer. The entropy of modes under about 100 cm⁻¹ is damped by Grimme's formula. All the methods share these terms.", "rates": "Transition-state theory from the free reactants over each saddle, with Eckart's tunnelling. That is in series with their meeting, as hard spheres 5 Å across, and with the products' parting, by detailed balance with such a meeting (or for a single product, with its falling apart at kT/h). They're forward rates, in the limit of high pressure, with any complex in a steady state. An error of 10 kJ/mol changes one eightfold at 300 °C. The shared entropies' error can be tenfold too, and isn't in the spread."}, "known_errors": ["Against measurements on small molecules, ωB97M-V missed three of our five marks. Its reaction enthalpies are off by 7 kJ/mol on average (8%) in 27 cases with no transition metal, which passed, and by 20 (24%) in 14 with one, which missed. Its 16 rates of abstraction are off threefold on average, which passed. Its 12 other rates are off twentyfold, and their changes between like cases by 106%, which missed. The worst are its only two of transition metals: Ti(NMe2)4 with NH3 is ten million times too slow, for no known reason, and Fe(CO)4 with H2, which changes spin, 20,000 times too fast. Its 20 activation energies are off by 7 kJ/mol (42%), which missed. In that order CCSD(T), which lacks that Ti case, is off by 6%, 16%, elevenfold, eightfold and 21%. Four more cases have no calculated rate. Nearly all the rates are of silanes and germanes, and none is of Mo, W, Ru, Rh or Ir, nor of an exchange between centres, a silylation, an addition to an oxo or a transfer of O.", "In 47 random cases with a rate, most of them small, a separate search from other random starts gave one over ten times higher in 1 (2%), by 300,000 times, and over ten times lower in 2.", "DFT refines only the potential's lowest saddle for a stage, unless that fails. "], "molecules": {"Ta(CH3)3Cl2": {"spin": "singlet", "reacting_bonds": ["Ta–Cl 2.33 Å, order 1.11"], "charges_e": ["Ta +0.68"], "dipole_D": 0.05, "symmetry_number": 6}, "SiF2": {"spin": "singlet", "dipole_D": 1.09, "symmetry_number": 2}, "Ta(SiClF2)(CH3)3Cl": {"spin": "singlet", "reacting_bonds": ["Ta–Si 2.55 Å, order 0.98", "Si–Cl 2.07 Å, order 1.10"], "charges_e": ["Ta +0.59", "Si +0.34"], "dipole_D": 4.04, "symmetry_number": 1}}, "the_parted_bond_in_the_product": "Ta–Cl 3.57 Å, order 0.09", "reaction_enthalpy_at_298_K_kJ_mol": {"ωB97M-V": -66.7, "PW6B95-D3(BJ)": -75.3, "PBE0-D3(BJ)": -89.2, "r²SCAN-D4": -89.1, "CCSD(T)": -69.8, "range": "22.5 kJ/mol, 29% of their mean size", "signs": "agree"}, "of_which_zero_point_kJ_mol": 7.4, "reaction_entropy_at_298_K_J_mol_K": -173.7, "ωB97M-V_reaction_free_energy_at_1_bar_kJ_mol": {"100 °C": -2.0, "200 °C": 15.0, "300 °C": 31.6, "400 °C": 48.0}, "paths": [{"whole_spin": "singlet", "tries": 64, "path": "The lowest found. A lower one may exist.", "stages": [{"no_barrier": "On the potential the free reactants can fall together into the product with no barrier. ωB97X-D3(BJ) single points at 18 places on that approach, from +26 to -103 kJ/mol over those molecules in their lowest spins, show none over 4 kJ/mol, though one between two of them wouldn't show, and that functional and basis tend to bind more than ωB97M-V does."}], "lowest_complexes_found": [{"what": "the reactants' complex", "enthalpy_over_the_free_reactants_at_298_K_kJ_mol": {"ωB97M-V": -17.5, "PW6B95-D3(BJ)": -21.4, "PBE0-D3(BJ)": -17.8, "r²SCAN-D4": -19.6, "range": "3.9 kJ/mol, 20% of their mean size", "signs": "agree"}, "entropy_at_298_K_J_mol_K": -150.4, "parting": ["Ta–Cl 2.39 Å, order 0.90"], "forming": ["Ta–Si 3.83 Å, order 0.03", "Si–Cl 2.79 Å, order 0.23"], "charge_on_the_first_reactants_atoms_e": 0.09}]}], "rates": {"no_saddle": "The methods enter only by the reaction's free energy, so their agreement says nothing of the rate's error.", "°C": [100, 200, 300, 400], "log10_rate_constant_cm3_per_molecule_and_s": {"ωB97M-V": [-9.5, -9.5, -9.5, -9.8], "PW6B95-D3(BJ)": [-9.5, -9.5, -9.4, -9.5], "PBE0-D3(BJ)": [-9.5, -9.5, -9.4, -9.4], "r²SCAN-D4": [-9.5, -9.5, -9.4, -9.4], "CCSD(T)": [-9.5, -9.5, -9.5, -9.7], "range": [0.0, 0.0, 0.1, 0.4]}, "ωB97M-V_log10_chance_per_collision": [0.0, 0.0, -0.1, -0.4], "ωB97M-V_limited_at_300_°C_by": "the reactants' meeting, so this is only a ceiling, and the need to line up can make the real rate far lower"}, "doubts": ["A single product has to lose its energy in collisions, so at a reactor's low pressure the rate can be far lower, or the product may fall apart in another way."], "run_times": ["search over shapes, conformers and spins, with the learned potential OrbMol-v2, 3 runs (3 to 18 atoms): 10 to 45 s each on 4 vCPUs (AMD EPYC, Intel Xeon).", "ωB97X-D3(BJ) relaxations and vibrations, and single points in four functionals, in PySCF (15 atoms): 556 s on 8 vCPUs (AMD EPYC).", "ωB97X-D3(BJ) relaxations and vibrations, and single points in four functionals, in PySCF (3 atoms): 40 s on 4 vCPUs (AMD EPYC).", "ωB97X-D3(BJ) relaxations and vibrations, and single points in four functionals, in PySCF (18 atoms): 867 s on 16 vCPUs (AMD EPYC).", "search for a reaction's path, with the learned potential OrbMol-v2 (18 atoms): 364 s on 16 vCPUs (AMD EPYC).", "ωB97X-D3(BJ) single points along a path, in PySCF (18 atoms): 303 s on 16 vCPUs (AMD EPYC).", "ωB97X-D3(BJ) relaxation of a complex, its vibrations, and single points in four functionals, in PySCF (18 atoms): 1,186 s on 16 vCPUs (AMD EPYC).", "CCSD(T) in a triple-zeta basis, and MP2 in that and a quadruple-zeta one, in PySCF (15 atoms): 2,307 s on 16 vCPUs (AMD EPYC).", "CCSD(T) in a triple-zeta basis, and MP2 in that and a quadruple-zeta one, in PySCF (3 atoms): 43 s on 4 vCPUs (AMD EPYC).", "CCSD(T) in a triple-zeta basis, and MP2 in that and a quadruple-zeta one, in PySCF (18 atoms): 6,571 s on 32 vCPUs (AMD EPYC)."]}